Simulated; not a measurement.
{"formula": "V2CSe2", "space_group": "P-3m1", "property": "orbital make-up of the electronic states", "method": {"name": "r²SCAN+rVV10, with Löwdin's projections of the states", "program": "our DFT code", "known_error": "In our tests on 61 crystals, our DFT code and VASP agreed within 0.05 eV on a centre and 1 point on a share nine times in ten, but another choice of orbitals often changes a share by 10 to 60% of itself, and typically moves a centre by 0.1 eV, or by 0.3 for an early metal's d and 0.7 for a metal's p."}, "notes": ["Our DFT code projects the states on free atoms' orbitals, made orthogonal by Löwdin's method, and our own script averages over energy, so counts and shares are approximate.", "A shell's centre is the mean energy of the middle 80% of its filled states, over all its element's atoms, and its marks are the means around their 10% and 90% points. Its count includes its share of the bonds, so a formally empty shell has one too.", "Energies are from the Fermi level, and states are counted down to −17 eV. A shell may have gaps between its marks, so its centre is a mean and needn't be a level. Weight in a distant band can pull a mark far out, and the centre too.", "Densities of states are of both spins, and are converged to about 5%, except beside narrow peaks and in dips. Those at the Fermi level are averaged over about 0.1 eV, so beside a steep edge they take in its tail.", "The rest of the states lies in shells that aren't named, such as most elements' outer s, or in no orbital, as between the atoms. Most metals' empty p shells aren't projected on, so their neighbours' counts and shares take in part of that weight.", "These states are calculated without spin–orbit coupling, which would split Se 4p."], "caution": "The crystal's structure or ground state is in some doubt; see the notes after the results.", "values": {"filled_shells": {"V 3d": {"electrons_per_atom": 3.8, "centre_eV": -2.92, "lower_mark_eV": -7.1, "upper_mark_eV": -0.6}, "C 2p": {"electrons_per_atom": 3.4, "centre_eV": -4.36, "lower_mark_eV": -6.0, "upper_mark_eV": -2.4}, "Se 4p": {"electrons_per_atom": 4.3, "centre_eV": -3.47, "lower_mark_eV": -5.9, "upper_mark_eV": -1.2}}, "states_at_the_fermi_level_per_eV_per_atom": 0.21, "mean_states_per_eV_per_atom_in_ranges_from_the_fermi_level": {"−1.5 to 0 eV": 0.44, "−0.3 to 0 eV": 0.26, "0 to 0.3 eV": 0.24, "0 to 1.5 eV": 0.72}, "shares_at_the_fermi_level_percent": {"V 3d": 74, "Se 4p": 20, "C 2p": 4, "the rest": 2}, "states_at_the_fermi_level_per_eV_per_atom_of_its_element": {"V 3d": 0.39, "C 2p": 0.04, "Se 4p": 0.1}}, "structure": {"cell": {"a": 3.118, "c": 8.848}, "sites": [["V", "2d", "1/3", "2/3", 0.119], ["C", "1a", 0, 0, 0], ["Se", "2d", "1/3", "2/3", 0.6872]], "relaxed_in": "r²SCAN+rVV10", "starting_structure": "a guess, made by putting other elements into a known structure and scaling its cell"}, "ground_state": {"method": "r²SCAN+rVV10", "program": "our DFT code", "energy_above_hull_meV_per_atom": 104, "magnetic_order": "antiferromagnetic", "kind_of_order_is_decided_in_this_method": false}, "notes_on_the_results": {"notes": ["Within 1.5 eV of the Fermi level the density of states, per eV and atom and averaged over about 0.1 eV, is highest (1.59) at +1.40 eV. Within 1.5 eV of the Fermi level it is lowest (0.17) at +0.05 eV.", "The remaining notes are on the crystal's structure and ground state.", "The magnetic order is undecided, since the lowest states are too close to rank with confidence. DFT often gives a metal weak moments that the real one lacks, so this one's may not be real."]}, "run_times": {"this_property": ["Our DFT code, r²SCAN+rVV10 single point with density of states (10 atoms, 308 k-points, 2,016-point k-mesh for the density of states, spin-polarised): 2.6 min on 16 vCPUs (Intel Xeon)."]}}